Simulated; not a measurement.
{"material": "Fm-3m Ni(111) on F-43m BeSe(111)A", "family": "metals on semiconductors and insulators", "design": {"substrate": "BeSe", "film": "Ni", "fit": 1}, "method": "One abrupt interface between two stoichiometric slabs in vacuum, at 0 K, with the film strained to the substrate. Indices are on the axes of each space group's standard setting. Each crystal was relaxed beforehand in r²SCAN+rVV10 in VASP. The learned potential PET-MAD ranked its faces and endings, and with D3 chose the arrangement, and but for magnetic metals and some other magnets set the film's thinning and inner displacements and each slab's far face, which DFT holds as they are. r²SCAN+rVV10 in our DFT code (PAW, 480 eV, dipole correction) relaxed up to 6 Å on each side of the interface, and the same atoms of each slab alone, for up to three pairs of endings. The values are those of the pair with the highest work of separation less the cost of its two cuts, which is the potential's less what the bare slabs gain in DFT. Band edges are those of the unstrained bulk crystals in HSE06, plus any spin–orbit shift from r²SCAN in VASP, lined up by the atoms' potentials in each slab's middle, and followed to the interface along any field there.", "check_against_measurements": {"summary": "The barriers were compared with published measurements on 249 pairs, whatever face was measured and with a pair's two barriers related by its measured gap, and were 0.45 eV off for electrons and 0.53 for holes (root mean square), with the largest misses on wide gaps. Their differences between two substrates under one metal beat predicting none, though for electrons only narrowly without the gaps of over 5 eV, but those between two metals on one substrate didn't: they were 0.44 eV off against 0.38, though 70% of those measured at 0.2 eV or more had the right sign. The works were compared with those of 62 pairs, mostly from liquid drops on ceramics or glass and then raised by 28% (the median by which the solid metals' calculated surface energies exceed their liquids' measured surface tensions), and were 0.76 J/m² too high on average, most of all on nitrides, SiC and diamond, and their differences were worse than predicting none (1.04 against 0.54 J/m²). The dipole is unchecked. Where two metals' barriers were calculated to differ by 0.65 eV or more, the measured difference was typically a third of that, so a ranking of metals is the calculation's, and may not hold in real contacts. The 25 electron barriers that were calculated at 0.6 eV or less, with 1.5 eV or more for holes, were 0.5 eV too low on average. About a fifth of the library was added after this comparison: most of its magnets, ordered alloys and semimetals, every crystal of over 24 atoms, and those with Pr, Nd or a noble gas. Eleven electron barriers with those metals, seven of them Cr's, were then 0.77 eV off, or 0.43 without Cr on BN, which was 2.2 eV too low. Three more were stopped unfinished.", "properties": {"electron barrier": {"bar": "missed, with an error in a change of substrate of 0.63 eV, against a bar of 0.40 and 1.31 for predicting no change", "least_change_taken_as_resolved": "0.65 eV"}, "hole barrier": {"bar": "missed, with an error in a change of substrate of 0.80 eV, against a bar of 0.40 and 1.71 for predicting no change", "least_change_taken_as_resolved": "0.8 eV"}}, "failed": {"a barrier's change between two metals on one substrate": "an error of 0.44 eV, against a bar of 0.40 and 0.38 for predicting no change", "work of separation": "an error in a change of 1.04 J/m², against a bar of 0.45 and 0.54 for predicting no change"}}, "known_limit": "Against measurements of liquid metals on crystals with a gap, this method's works of separation did worse than predicting no change. They are those of ideal, clean faces, and can be many times the measured ones, above all on diamond, SiC and nitrides. Our DFT code often warns that a k-mesh, which is shifted off Γ, lacks the crystal's symmetry. For 107 bulk crystals with that warning, the HSE06 gaps were within 0.1 eV of VASP's. Its effect on the slabs is untested.", "warnings": ["Nothing tests how far the two crystals would react in time, or whether this interface could be grown. Other faces, endings or oxygen contents can give very different values."], "caution": "Some of these results are doubtful; see the notes after them.", "substrate": {"formula": "BeSe", "space_group": "F-43m", "lattice_lengths_A": [5.156, 5.156, 5.156], "face": "(111)A", "cells_in_the_ending": 4, "outer_planes_before_relaxing": "Be₃, Se₄ at 0.7 Å, Be₄ at 3.0 Å", "on_the_relaxed_bare_face": "each element's outermost atom lies at a depth of 0.0 Å for Be and 0.1 Å for Se", "hse06_gap_eV": 3.34, "r2scan_rvv10_gap_without_spin_orbit_coupling_eV": 3.06, "spin_orbit_coupling_included": true, "bare_ionisation_energy_eV": 5.63, "bare_electron_affinity_eV": 2.29}, "film": {"formula": "Ni", "space_group": "Fm-3m", "lattice_lengths_A": [3.469, 3.469, 3.469], "face": "(111)", "cells_in_the_ending": 1, "outer_planes_before_relaxing": "Ni, Ni at 2.0 Å", "note": "The lattice lengths are the unstrained crystal's, and the bare levels the strained film's.", "bare_work_function_eV": 5.03}, "fit": "9 cells of Ni(111) on 4 of BeSe(111)A, with [1-10] along [10-1], in 46.0 Å² and 118 atoms; the film is strained by −0.9% and −0.9% in the plane and +1.0% along its normal", "values": {"electron_barrier_eV": 1.52, "hole_barrier_eV": 1.81, "work_of_separation_J_per_m2": 1.47, "shortest_distance_across_A": 2.22, "interface_dipole_eV": 1.21}, "standard_errors": {}, "definitions": {"electron_barrier_eV": "The substrate's conduction edge less the Fermi level.", "hole_barrier_eV": "The Fermi level less the substrate's valence edge.", "work_of_separation_J_per_m2": "The energy to part the interface into two relaxed slabs, with the film still strained.", "shortest_distance_across_A": "The shortest distance between an atom of the substrate and one of the film.", "interface_dipole_eV": "How far joining raises the film's levels against the substrate's, from where a common vacuum level puts them."}, "search": ["the learned potential PET-MAD, with D3's dispersion, relaxed 32 placings of 2 pairs of endings, and has a work of separation of 1.89 J/m² for this one", "BeSe(111)A is made neutral by a partly filled outer plane, and ends, before relaxing and in 4 cells of its face, in Be₃, Se₄ at 0.7 Å, Be₄ at 3.0 Å", "in the search, ferromagnetic Ni kept its bulk's structure throughout"], "other_endings": ["in the same DFT with BeSe ending in Se, Be₄ at 2.2 Å, Se₄ at 3.0 Å, which ranks 0.75 J/m² behind: electron barrier 1.86 eV, hole barrier 1.47 eV, dipole −0.32 eV and work of separation 1.11 J/m², with a bare ionisation energy of 6.83 eV for BeSe and Ni–Se nearest across (its joined cell's furthest atom, of Se, moved 2.37 Å; less sure, for a rearranged joined cell and a rearranged bare slab)"], "bonding": "shortest distance across 2.22 Å (Ni–Be, the film's atom first); contacts within 1.17 times their covalent radii and 0.7 Å of both atoms' shortest: Ni–Be 13.0 per nm² at 2.22–2.23 Å, Ni–Se 15.2 per nm² at 2.45–2.60 Å", "structure": {"cell_A": [[7.291, 0.0, 0.0], [3.645, 6.314, 0.0], [0.0, 0.0, 48.0]], "symbols": "Be Se Se Se Se Be Be Be Be Se Se Se Se Be Be Be Be Se Se Se Se Be Be Be Be Se Se Se Se Be Be Be Be Se Se Se Se Be Be Be Be Se Se Se Se Be Be Be Be Se Se Se Se Be Be Be Be Se Se Se Se Be Be Be Ni Ni Ni Ni Ni Ni Ni Ni Ni Ni Ni Ni Ni Ni Ni Ni Ni Ni Ni Ni Ni Ni Ni Ni Ni Ni Ni Ni Ni Ni Ni Ni Ni Ni Ni Ni Ni Ni Ni Ni Ni Ni Ni Ni Ni Ni Ni Ni Ni Ni Ni Ni Ni Ni", "substrate_atoms": 64, "positions_from_the_learned_potential_A": [[1.83, 3.15, 7.29], [1.83, 1.05, 7.38], [3.64, 4.2, 7.39], [5.47, 1.05, 7.35], [7.3, 4.2, 7.38], [9.11, 5.4, 8.25], [7.17, 2.03, 8.25], [5.47, 5.26, 8.33], [3.77, 2.03, 8.25], [3.65, 2.1, 10.48], [5.47, 5.26, 10.5], [7.29, 2.1, 10.48], [9.12, 5.26, 10.48], [7.27, 0.01, 11.23], [1.82, 3.16, 11.22], [3.67, 0.01, 11.23], [5.47, 3.13, 11.23], [5.47, 3.16, 13.45], [7.29, 6.31, 13.45], [9.11, 3.16, 13.45], [0.0, 0.0, 13.45], [1.82, 1.05, 14.19], [3.65, 4.21, 14.19], [5.47, 1.05, 14.19], [7.29, 4.21, 14.19], [7.29, 4.21, 16.43], [5.47, 1.05, 16.43], [3.65, 4.21, 16.43], [1.82, 1.05, 16.43], [3.65, 2.1, 17.17], [5.47, 5.26, 17.17], [7.29, 2.1, 17.17], [9.11, 5.26, 17.17], [9.11, 5.26, 19.4], [7.29, 2.1, 19.4], [5.47, 5.26, 19.4], [3.65, 2.1, 19.4], [5.47, 3.16, 20.15], [7.29, 6.31, 20.15], [9.11, 3.16, 20.15], [0.0, 0.0, 20.15], [7.29, -0.0, 22.38], [1.82, 3.16, 22.38], [3.65, -0.0, 22.38], [5.47, 3.16, 22.38], [7.29, 4.21, 23.12], [5.47, 1.05, 23.12], [3.65, 4.21, 23.12], [1.82, 1.05, 23.12], [1.8, 1.04, 25.35], [3.64, 4.23, 25.35], [5.49, 1.04, 25.35], [7.29, 4.21, 25.4], [9.12, 5.26, 26.11], [7.29, 2.1, 26.11], [5.46, 5.27, 26.11], [3.64, 2.1, 25.91], [3.65, 2.1, 28.11], [5.38, 5.31, 28.41], [7.29, 2.0, 28.41], [9.2, 5.31, 28.41], [9.11, 3.15, 28.78], [7.29, 6.31, 28.78], [5.47, 3.15, 28.78], [2.42, 1.39, 40.71], [3.64, 0.69, 38.69], [6.07, 6.3, 36.67], [2.42, 1.39, 34.64], [3.64, 0.69, 32.62], [6.07, 6.3, 30.6], [4.85, 1.39, 40.71], [6.07, 0.69, 38.69], [8.5, 6.3, 36.67], [4.85, 1.39, 34.64], [6.07, 0.69, 32.62], [8.5, 6.3, 30.6], [7.28, 1.39, 40.71], [1.21, 0.69, 38.69], [3.64, 6.3, 36.67], [7.28, 1.39, 34.64], [1.21, 0.69, 32.62], [3.64, 6.3, 30.6], [8.5, 3.5, 40.71], [2.42, 2.79, 38.69], [1.21, 2.09, 36.67], [8.5, 3.5, 34.64], [2.42, 2.79, 32.62], [1.21, 2.09, 30.6], [3.64, 3.5, 40.71], [4.85, 2.79, 38.69], [3.64, 2.09, 36.67], [3.64, 3.5, 34.64], [4.85, 2.79, 32.62], [3.64, 2.09, 30.6], [6.07, 3.5, 40.71], [7.28, 2.79, 38.69], [6.07, 2.09, 36.67], [6.07, 3.5, 34.64], [7.28, 2.79, 32.62], [6.07, 2.09, 30.6], [7.28, 5.6, 40.71], [8.5, 4.9, 38.69], [7.28, 4.2, 36.67], [7.28, 5.6, 34.64], [8.5, 4.9, 32.62], [7.28, 4.2, 30.6], [9.72, 5.6, 40.71], [3.64, 4.9, 38.69], [2.42, 4.2, 36.67], [9.72, 5.6, 34.64], [3.64, 4.9, 32.62], [2.42, 4.2, 30.6], [4.85, 5.6, 40.71], [6.07, 4.9, 38.69], [4.85, 4.2, 36.67], [4.85, 5.6, 34.64], [6.07, 4.9, 32.62], [4.85, 4.2, 30.6]], "relaxed_positions_A": [[1.83, 3.15, 7.29], [1.83, 1.05, 7.38], [3.64, 4.2, 7.39], [5.47, 1.05, 7.35], [7.3, 4.2, 7.38], [9.11, 5.4, 8.25], [7.17, 2.03, 8.25], [5.47, 5.26, 8.33], [3.77, 2.03, 8.25], [3.65, 2.1, 10.48], [5.47, 5.26, 10.5], [7.29, 2.1, 10.48], [9.12, 5.26, 10.48], [7.27, 0.01, 11.23], [1.82, 3.16, 11.22], [3.67, 0.01, 11.23], [5.47, 3.13, 11.23], [5.47, 3.16, 13.45], [7.29, 6.31, 13.45], [9.11, 3.16, 13.45], [0.0, 0.0, 13.45], [1.82, 1.05, 14.19], [3.65, 4.21, 14.19], [5.47, 1.05, 14.19], [7.29, 4.21, 14.19], [7.29, 4.21, 16.43], [5.47, 1.05, 16.43], [3.65, 4.21, 16.43], [1.82, 1.05, 16.43], [3.65, 2.1, 17.17], [5.47, 5.26, 17.17], [7.29, 2.1, 17.17], [9.11, 5.26, 17.17], [9.11, 5.26, 19.4], [7.29, 2.1, 19.4], [5.47, 5.26, 19.4], [3.65, 2.1, 19.4], [5.47, 3.16, 20.15], [7.29, 6.31, 20.15], [9.11, 3.16, 20.15], [0.0, 0.0, 20.15], [7.29, 0.0, 22.38], [1.82, 3.16, 22.38], [3.65, 0.0, 22.38], [5.47, 3.16, 22.38], [7.29, 4.21, 23.12], [5.47, 1.05, 23.12], [3.65, 4.21, 23.12], [1.82, 1.05, 23.12], [1.8, 1.04, 25.32], [3.64, 4.23, 25.32], [5.49, 1.04, 25.32], [7.29, 4.21, 25.37], [9.11, 5.26, 26.1], [7.29, 2.1, 26.1], [5.46, 5.26, 26.1], [3.64, 2.1, 25.87], [3.64, 2.1, 28.04], [5.38, 5.31, 28.37], [7.29, 2.0, 28.36], [9.2, 5.31, 28.37], [9.12, 3.15, 28.8], [7.29, 6.32, 28.8], [5.47, 3.15, 28.8], [2.43, 1.39, 40.72], [3.64, 0.69, 38.7], [6.07, 6.31, 36.68], [2.43, 1.4, 34.64], [3.64, 0.69, 32.6], [6.06, 6.3, 30.66], [4.86, 1.39, 40.72], [6.07, 0.69, 38.7], [8.5, 6.31, 36.68], [4.85, 1.4, 34.64], [6.07, 0.69, 32.68], [8.51, 6.3, 30.66], [7.29, 1.39, 40.72], [1.21, 0.69, 38.7], [3.64, 6.31, 36.68], [7.29, 1.4, 34.67], [1.2, 0.69, 32.68], [3.64, 6.3, 30.69], [8.5, 3.5, 40.72], [2.43, 2.8, 38.7], [1.21, 2.1, 36.68], [8.51, 3.49, 34.68], [2.42, 2.8, 32.6], [1.2, 2.09, 30.66], [3.64, 3.5, 40.72], [4.86, 2.8, 38.7], [3.64, 2.1, 36.68], [3.64, 3.49, 34.64], [4.86, 2.8, 32.6], [3.64, 2.09, 30.5], [6.07, 3.5, 40.72], [7.29, 2.8, 38.7], [6.07, 2.1, 36.68], [6.06, 3.49, 34.68], [7.28, 2.8, 32.69], [6.08, 2.09, 30.66], [7.29, 5.6, 40.72], [8.5, 4.9, 38.7], [7.29, 4.2, 36.68], [7.29, 5.61, 34.68], [8.49, 4.9, 32.69], [7.28, 4.2, 30.73], [9.72, 5.6, 40.72], [3.64, 4.9, 38.7], [2.43, 4.2, 36.68], [9.72, 5.6, 34.67], [3.64, 4.91, 32.68], [2.42, 4.21, 30.66], [4.86, 5.6, 40.72], [6.07, 4.9, 38.7], [4.86, 4.2, 36.68], [4.86, 5.6, 34.67], [6.07, 4.9, 32.69], [4.85, 4.21, 30.66]], "largest_force_eV_per_A": 0.03}, "notes_on_the_results": {"warnings": ["BeSe's bare levels, and so the dipole, are those of its partly filled plane, and may be far from a real surface's. So may the line-up, where the crystals hardly bond."]}, "run_times": ["structure search with the learned potential PET-MAD and D3 (118 atoms): 250 s on 16 vCPUs (AMD EPYC).", "r²SCAN+rVV10 potentials and edges of a bulk crystal in our DFT code (2 atoms): 5 s on 16 vCPUs (Intel Xeon).", "HSE06 band edges of a bulk crystal in our DFT code (2 atoms): 9 s on 16 vCPUs (AMD EPYC).", "r²SCAN+rVV10 relaxation of a slab in our DFT code, 5 runs (54 to 118 atoms): 87 to 4,543 s each on 16 vCPUs (Intel Xeon).", "r²SCAN+rVV10 single point of a slab in our DFT code, 2 runs (118 atoms): 447 to 1,299 s each on 60 vCPUs (Intel Xeon).", "r²SCAN+rVV10 single point of a slab in our DFT code, 3 runs (54 to 64 atoms): 145 to 1,093 s each on 16 vCPUs (Intel Xeon)."]}